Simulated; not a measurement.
{"series": "Defects on a site of Y in bixbyite Y2O3, at the charge 0", "what_changes": "the guest", "about": "These values are gathered from the members' own records, and the series may have further members that aren't given here. A pair of members is compared in the methods that have both. The methods disagree on it if two put it in opposite orders, each by more than any stated margin, and it's otherwise too close to tell if one is within that margin. Signs are counted likewise. A percentage is null where the mean size is within the margin. Agreement between methods doesn't show that they're right.", "quantities": [{"quantity": "the relaxation volume, in Å³", "methods_and_checks": ["Plane-wave PAW DFT, from supercells' stresses, with each method on its own lattice. Against measurements, and as a share of their mean size, HSE06 missed the volumes of 12 dopants in Si, Ge, GaAs and diamond by 20% on average, the pressure shifts of 16 levels in Si, Ge, GaAs and InP by 19%, and the traceless dipoles of 6 defects in Si and diamond by 26%, with every clear sign right. Most of those levels' shifts are largely the band's own. No other host was checked, and so no oxide or nitride."], "members": [{"member": "Al on a site of Y", "HSE06": -13.0, "DD-r²SCAN": -13.3, "r²SCAN": -13.2}, {"member": "Bi on a site of Y", "HSE06": 5.1, "DD-r²SCAN": 4.7, "r²SCAN": 5.1}, {"member": "Co on a site of Y", "HSE06": -12.3, "DD-r²SCAN": -13.0, "r²SCAN": -12.2}, {"member": "Cu on a site of Y", "HSE06": -12.4, "DD-r²SCAN": -13.8, "r²SCAN": -12.2}, {"member": "Fe on a site of Y", "HSE06": -11.8, "DD-r²SCAN": -12.2, "r²SCAN": -11.9}, {"member": "Hf on a site of Y", "HSE06": -4.9, "DD-r²SCAN": -5.1, "r²SCAN": -5.3}, {"member": "Mn on a site of Y", "HSE06": -10.8, "DD-r²SCAN": -11.3, "r²SCAN": -11.1}, {"member": "Ni on a site of Y", "HSE06": -13.2, "DD-r²SCAN": -13.2, "r²SCAN": -13.5, "HSEsol": -13.7}, {"member": "Sb on a site of Y", "HSE06": 2.4, "DD-r²SCAN": 2.1, "r²SCAN": 2.2}, {"member": "Sc on a site of Y", "HSE06": -7.8, "DD-r²SCAN": -7.9, "r²SCAN": -8.0, "HSEsol": -7.7}, {"member": "Ti on a site of Y", "HSE06": -10.5, "DD-r²SCAN": -10.6, "r²SCAN": -10.8}, {"member": "Zr on a site of Y", "HSE06": -4.9, "DD-r²SCAN": -4.7, "r²SCAN": -4.8}, {"member": "a vacancy of Y", "HSE06": 5.1, "DD-r²SCAN": 4.5, "r²SCAN": 4.4}, {"member": "vanadium on a site of Y", "HSE06": -12.2, "DD-r²SCAN": -12.3, "r²SCAN": -12.3}], "agreement": {"margin": 0.7, "all methods": {"on_each_member's_sign": {"agree": 14, "disagree": 0}, "on_each_pair's_order": {"agree": 77, "disagree": 0, "too_close_to_tell": 14}}, "DD-r²SCAN against HSE06": {"on_each_member's_sign": {"agree": 14, "disagree": 0}, "on_each_pair's_order": {"agree": 77, "disagree": 0, "too_close_to_tell": 14}, "mean_difference": -0.35, "mean_absolute_difference_as_percent_of_the_mean_size": 4.2, "mean_absolute_difference_in_changes_between_members_as_percent_of_their_mean_size": 5.6}, "r²SCAN against HSE06": {"on_each_member's_sign": {"agree": 14, "disagree": 0}, "on_each_pair's_order": {"agree": 79, "disagree": 0, "too_close_to_tell": 12}, "mean_difference": -0.171, "mean_absolute_difference_as_percent_of_the_mean_size": 2.5, "mean_absolute_difference_in_changes_between_members_as_percent_of_their_mean_size": 3.6}, "HSEsol against HSE06": {"on_each_member's_sign": {"agree": 2, "disagree": 0}, "on_each_pair's_order": {"agree": 1, "disagree": 0}, "mean_difference": -0.2, "mean_absolute_difference_as_percent_of_the_mean_size": 2.9, "mean_absolute_difference_in_changes_between_members_as_percent_of_their_mean_size": 11.1}}}]}